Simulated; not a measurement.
{"series": "Adsorption of SiHMe3 on bare oxides", "what_changes": "the oxide", "about": "These values are gathered from the members' own records, and the series may have further members that aren't given here. A pair of members is compared in the methods that have both. The methods disagree on it if two put it in opposite orders, each by more than any stated margin, and it's otherwise too close to tell if one is within that margin. Signs are counted likewise. A percentage is null where the mean size is within the margin. Agreement between methods doesn't show that they're right.", "quantities": [{"quantity": "adsorption energy, in eV", "methods_and_checks": ["Plane-wave PAW DFT, with one adsorbate in a periodic slab's cell. A learned potential proposed the poses, r²SCAN+rVV10 relaxed the best, and the other functionals took its lowest structure, which they relaxed again on metals and left as it was elsewhere, so another form may be lower in them. Each value is for the lowest structure found in which the adsorbate stays whole, counted from the clean slab and the free adsorbate, and is negative for binding. A member that reacted in every start, or in effect in its lowest structure, is missing. Reactions weren't searched for and no barrier was calculated, so a member with no remark on a lower product may be only metastable too. Members can also differ in their cell, as each one's coverage shows, and unlike surfaces in their slab's thickness and in how fully they're ended."], "members": [{"member": "bare MgO(100)", "note": "0.7 per nm²; H partly bonded to the surface's Mg at 2.19 Å; its class is unchecked against measurements", "r²SCAN+rVV10": -0.48, "rev-vdW-DF2": -0.36, "RPBE-D3": -0.65, "HSE06-D3": -0.7, "ωB97M-V": -0.51}, {"member": "bare α-Al₂O₃(0001)", "note": "0.7 per nm²; H bonded to the surface's Al at 1.79 Å; the search also met a lower product of a reaction, at -1.24 eV in r²SCAN+rVV10; its class is unchecked against measurements", "r²SCAN+rVV10": -0.98, "rev-vdW-DF2": -0.88, "RPBE-D3": -0.96, "HSE06-D3": -1.14, "ωB97M-V": -0.97}, {"member": "bare α-quartz SiO₂(0001), closed by siloxane bridges", "note": "0.7 per nm²; no bond to the surface; its class is unchecked against measurements", "r²SCAN+rVV10": -0.29, "rev-vdW-DF2": -0.28, "RPBE-D3": -0.35, "HSE06-D3": -0.4, "ωB97M-V": -0.33}, {"member": "bare anatase TiO₂(101)", "note": "0.9 per nm²; H bonded to the surface's Ti at 2.08 Å; its class is unchecked against measurements", "r²SCAN+rVV10": -0.72, "rev-vdW-DF2": -0.61, "RPBE-D3": -0.72, "HSE06-D3": -0.87, "ωB97M-V": -0.74}, {"member": "bare Cu₂O(111)", "note": "0.8 per nm²; H bonded to the surface's Cu at 1.56 Å; counted from another form of the clean slab, 0.12 eV below its first in r²SCAN+rVV10; the search also met a lower product of a reaction, at -2.35 eV in r²SCAN+rVV10; its class is unchecked against measurements", "r²SCAN+rVV10": -1.16, "rev-vdW-DF2": -0.98, "RPBE-D3": -1.27, "HSE06-D3": -1.35, "ωB97M-V": -1.21}, {"member": "bare wurtzite ZnO(10-10)", "note": "0.7 per nm²; H bonded to the surface's Zn at 1.79 Å; the search also met a lower product of a reaction, at -1.79 eV in r²SCAN+rVV10; its class is unchecked against measurements", "r²SCAN+rVV10": -0.95, "rev-vdW-DF2": -0.78, "RPBE-D3": -0.91, "HSE06-D3": -0.98, "ωB97M-V": -0.88}, {"member": "bare β-Ga₂O₃(010)", "note": "0.7 per nm²; H bonded to the surface's Ga at 1.75 Å; counted from a metastable form of the clean slab; the search also met a lower product of a reaction, at -3.05 eV in r²SCAN+rVV10; its class is unchecked against measurements", "r²SCAN+rVV10": -1.17, "rev-vdW-DF2": -0.97, "RPBE-D3": -0.92, "HSE06-D3": -1.19, "ωB97M-V": -1.12}, {"member": "bare bixbyite Y₂O₃(111)", "note": "0.5 per nm²; H partly bonded to the surface's Y at 2.56 Å; the search also met a lower product of a reaction, at -2.10 eV in r²SCAN+rVV10; its class is unchecked against measurements", "r²SCAN+rVV10": -0.91, "rev-vdW-DF2": -0.78, "RPBE-D3": -0.82, "HSE06-D3": -1.09, "ωB97M-V": -0.95}, {"member": "bare monoclinic ZrO₂(-111)", "note": "0.8 per nm²; H bonded to the surface's Zr at 2.21 Å; the search also met a lower product of a reaction, at -1.43 eV in r²SCAN+rVV10; its class is unchecked against measurements", "r²SCAN+rVV10": -0.87, "rev-vdW-DF2": -0.73, "RPBE-D3": -0.79, "HSE06-D3": -1.03, "ωB97M-V": -0.92}, {"member": "bare bixbyite In₂O₃(111)", "note": "0.6 per nm²; H partly bonded to the surface's In at 2.31 Å; the search also met a lower product of a reaction, at -3.24 eV in r²SCAN+rVV10; that product may have a partly filled band, so its energy may depend more than usual on the coverage; its class is unchecked against measurements; its own record has a doubt", "r²SCAN+rVV10": -0.83, "rev-vdW-DF2": -0.68, "RPBE-D3": -0.7, "HSE06-D3": -0.93, "ωB97M-V": -0.84}, {"member": "bare rutile SnO₂(110)", "note": "0.8 per nm²; H bonded to the surface's Sn at 2.00 Å; the search also met a lower product of a reaction, at -3.47 eV in r²SCAN+rVV10; that product may have a partly filled band, so its energy may depend more than usual on the coverage; its class is unchecked against measurements; its own record has a doubt", "r²SCAN+rVV10": -1.32, "rev-vdW-DF2": -1.1, "RPBE-D3": -0.99, "HSE06-D3": -1.42, "ωB97M-V": -1.37}, {"member": "bare hexagonal La₂O₃(0001)", "note": "0.8 per nm²; H bonded to the surface's La at 2.68 Å; the search also met a lower product of a reaction, at -0.78 eV in r²SCAN+rVV10; its class is unchecked against measurements", "r²SCAN+rVV10": -0.51, "rev-vdW-DF2": -0.39, "RPBE-D3": -0.39, "HSE06-D3": -0.69, "ωB97M-V": -0.55}, {"member": "bare monoclinic HfO₂(-111)", "note": "0.8 per nm²; H bonded to the surface's Hf at 2.16 Å; its class is unchecked against measurements", "r²SCAN+rVV10": -0.92, "rev-vdW-DF2": -0.75, "RPBE-D3": -0.79, "HSE06-D3": -1.05, "ωB97M-V": -0.96}], "agreement": {"margin": 0.05, "all methods": {"on_each_member's_sign": {"agree": 13, "disagree": 0}, "on_each_pair's_order": {"agree": 57, "disagree": 3, "too_close_to_tell": 18}}, "rev-vdW-DF2 against r²SCAN+rVV10": {"on_each_member's_sign": {"agree": 13, "disagree": 0}, "on_each_pair's_order": {"agree": 68, "disagree": 0, "too_close_to_tell": 10}, "mean_difference": 0.14, "mean_absolute_difference_as_percent_of_the_mean_size": 16.4, "mean_absolute_difference_in_changes_between_members_as_percent_of_their_mean_size": 17.4}, "RPBE-D3 against r²SCAN+rVV10": {"on_each_member's_sign": {"agree": 13, "disagree": 0}, "on_each_pair's_order": {"agree": 62, "disagree": 1, "too_close_to_tell": 15}, "mean_difference": 0.0654, "mean_absolute_difference_as_percent_of_the_mean_size": 13.8, "mean_absolute_difference_in_changes_between_members_as_percent_of_their_mean_size": 46.6}, "HSE06-D3 against r²SCAN+rVV10": {"on_each_member's_sign": {"agree": 13, "disagree": 0}, "on_each_pair's_order": {"agree": 65, "disagree": 0, "too_close_to_tell": 13}, "mean_difference": -0.133, "mean_absolute_difference_as_percent_of_the_mean_size": 15.6, "mean_absolute_difference_in_changes_between_members_as_percent_of_their_mean_size": 20.2}, "ωB97M-V against r²SCAN+rVV10": {"on_each_member's_sign": {"agree": 13, "disagree": 0}, "on_each_pair's_order": {"agree": 64, "disagree": 0, "too_close_to_tell": 14}, "mean_difference": -0.0185, "mean_absolute_difference_as_percent_of_the_mean_size": 4.5, "mean_absolute_difference_in_changes_between_members_as_percent_of_their_mean_size": 12.0}}}]}